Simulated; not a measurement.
{"material": "P2₁/m In₆S₇(101) on C2/m As₂Te₃(100)", "family": "junctions of semiconductors and insulators", "design": {"substrate": "As2Te3", "film": "In6S7", "fit": 1}, "method": "One abrupt interface between two stoichiometric slabs in vacuum, at 0 K, with the film strained to the substrate. Indices are on the axes of each space group's standard setting. Each crystal was relaxed beforehand in r²SCAN+rVV10 in VASP. The learned potential PET-MAD ranked its faces and endings, and with D3 chose the arrangement, and but for magnetic metals and some other magnets set the film's thinning and inner displacements and each slab's far face, which DFT holds as they are. r²SCAN+rVV10 in our DFT code (PAW, 480 eV, dipole correction) relaxed up to 6 Å on each side of the interface, and the same atoms of each slab alone, for up to three pairs of endings. The values are those of the pair with the highest work of separation less the cost of its two cuts, which is the potential's less what the bare slabs gain in DFT. Band edges are those of the unstrained bulk crystals in HSE06, plus any spin–orbit shift from r²SCAN in VASP, lined up by the atoms' potentials in each slab's middle, and followed to the interface along any field there.", "check_against_measurements": {"summary": "The valence offsets were compared with published measurements on 103 pairs, whatever face was measured, and the conduction offsets on 40, many of them derived from measured gaps. They were 0.91 and 0.93 eV off (root mean square). Half of the valence offsets were within 0.38 eV, but 19 missed by over 1 eV, and the worst by 3.9 eV. Sorted afterwards, those with a face that is said to be made neutral by a partly filled plane, or with a warning of a field, did no better than predicting no change, and those with a gap of over 6 eV were about 1.2 eV off. The work and the dipole are unchecked. About a fifth of the library was added after this comparison: most of its magnets, ordered alloys and semimetals, every crystal of over 24 atoms, and those with Pr, Nd or a noble gas.", "properties": {"valence offset": {"bar": "missed, with a mean error in a change of 0.92 eV, against a bar of 0.35 and 1.76 for predicting no change", "least_change_taken_as_resolved": "0.95 eV"}, "conduction offset": {"bar": "missed, with a mean error in a change of 0.70 eV, against a bar of 0.35 and 1.42 for predicting no change", "least_change_taken_as_resolved": "0.95 eV"}}}, "known_limit": "Our DFT code often warns that a k-mesh, which is shifted off Γ, lacks the crystal's symmetry. For 107 bulk crystals with that warning, the HSE06 gaps were within 0.1 eV of VASP's. Its effect on the slabs is untested.", "warnings": ["Spin–orbit coupling may close or invert As₂Te₃'s gap, which these edges don't allow for, so they may be out by a few tenths of an eV.", "Only those faces of In₆S₇ that have small cells were tried, so it may have one of lower energy.", "Nothing tests how far the two crystals would react in time, or whether this interface could be grown. Other faces, endings or oxygen contents can give very different values."], "caution": "Some of these results are doubtful; see the notes after them.", "substrate": {"formula": "As2Te3", "space_group": "C2/m", "lattice_lengths_A": [14.653, 4.022, 10.022], "face": "(100)", "cells_in_the_ending": 1, "outer_planes_before_relaxing": "Te, AsTe at 1.3 Å, AsTe at 2.6 Å", "on_the_relaxed_bare_face": "each element's outermost atom lies at a depth of 0.0 Å for Te and 1.2 Å for As", "hse06_gap_eV": 0.67, "r2scan_rvv10_gap_without_spin_orbit_coupling_eV": 0.57, "spin_orbit_coupling_included": true, "bare_ionisation_energy_eV": 4.88, "bare_electron_affinity_eV": 4.22}, "film": {"formula": "In6S7", "space_group": "P2_1/m", "lattice_lengths_A": [9.13, 3.886, 17.212], "face": "(101)", "cells_in_the_ending": 1, "outer_planes_before_relaxing": "InS, S₂ at 1.0 Å, In₂ at 1.4 Å, In at 1.8 Å (the cut goes through a plane of In₂S₂, and leaves it partly filled, with InS)", "on_the_relaxed_bare_face": "each element's outermost atom lies at a depth of 0.0 Å for S and 0.4 Å for In", "note": "The lattice lengths are the unstrained crystal's, and the bare levels the strained film's.", "hse06_gap_eV": 0.71, "r2scan_rvv10_gap_without_spin_orbit_coupling_eV": 0.34, "spin_orbit_coupling_included": true, "bare_ionisation_energy_eV": 5.1, "bare_electron_affinity_eV": 4.39}, "fit": "1 cell of In₆S₇(101) on 2 of As₂Te₃(100), with [010] along [010], in 80.6 Å² and 184 atoms; the film is strained by +3.5% and −4.9% in the plane and +0.9% along its normal", "values": {"valence_offset_eV": 0.53, "conduction_offset_eV": 0.57, "work_of_separation_J_per_m2": 0.31, "shortest_distance_across_A": 2.98, "interface_dipole_eV": 0.75, "alignment": "staggered (type II), with the lower conduction edge in As₂Te₃ and the higher valence edge in In₆S₇"}, "standard_errors": {"valence_offset_eV": 0.2, "conduction_offset_eV": 0.2, "interface_dipole_eV": 0.2}, "definitions": {"valence_offset_eV": "The film's valence edge less the substrate's.", "conduction_offset_eV": "The film's conduction edge less the substrate's.", "work_of_separation_J_per_m2": "The energy to part the interface into two relaxed slabs, with the film still strained.", "shortest_distance_across_A": "The shortest distance between an atom of the substrate and one of the film.", "interface_dipole_eV": "How far joining raises the film's levels against the substrate's, from where a common vacuum level puts them.", "standard_errors": "Rough allowances for tied endings, a field in a slab, charge in r²SCAN's bands or a semimetal's gap on the k-mesh. They aren't statistical, and leave out the method's own error."}, "search": ["the learned potential PET-MAD, with D3's dispersion, relaxed 32 placings, and has a work of separation of 0.31 J/m² for this one", "As₂Te₃ ends, before relaxing and in one cell of its face, in Te, AsTe at 1.3 Å, AsTe at 2.6 Å", "In₆S₇ ends, before relaxing and in one cell of its face, in InS, S₂ at 1.0 Å, In₂ at 1.4 Å, In at 1.8 Å (the cut goes through a plane of In₂S₂, and leaves it partly filled, with InS)"], "other_endings": [], "bonding": "shortest distance across 2.98 Å (In–Te, the film's atom first); contacts within 1.17 times their covalent radii and 0.7 Å of both atoms' shortest: In–Te 2.5 per nm² at 2.98–3.18 Å", "structure": {"cell_A": [[4.022, 0.0, 0.0], [0.0, 20.045, 0.0], [0.0, 0.0, 71.68]], "symbols": "Te As Te As Te Te As Te As Te Te As Te As Te Te As Te As Te Te As Te As Te Te As Te As Te Te As Te As Te Te As Te As Te Te As Te As Te Te As Te As Te Te As Te As Te Te As Te As Te Te As Te As Te Te As Te As Te Te As Te As Te Te As Te As Te In S S S In In In S S In In S S S S In In S S In In In S S S In In S S S In In In S S In In S S S S In In S S In In In S S S In In S S S In In In S S In In S S S S In In S S In In In S S S In In S S S In In In S S In In S S S S In In S S In In In S S S In", "substrate_atoms": 80, "positions_from_the_learned_potential_A": [[2.01, 5.13, 6.5], [4.02, 6.5, 7.7], [4.01, 1.83, 7.92], [2.0, 3.48, 9.04], [2.0, 8.78, 9.35], [4.02, 5.36, 10.07], [4.01, 0.61, 10.38], [2.0, 2.27, 11.5], [2.01, 7.55, 11.67], [0.0, 8.96, 12.88], [4.02, 4.61, 13.87], [2.01, 6.02, 15.08], [2.01, 1.3, 15.26], [4.02, 2.95, 16.37], [4.02, 8.18, 16.64], [2.01, 4.8, 17.42], [2.01, 0.01, 17.69], [4.02, 1.66, 18.8], [4.02, 6.96, 18.98], [2.01, 8.37, 20.18], [2.01, 4.02, 21.18], [0.0, 5.43, 22.38], [4.02, 0.71, 22.56], [2.01, 2.36, 23.67], [2.01, 7.59, 23.94], [4.02, 4.21, 24.73], [0.0, 9.44, 25.0], [2.01, 1.07, 26.1], [2.01, 6.37, 26.28], [0.0, 7.78, 27.49], [4.02, 3.43, 28.48], [2.02, 4.81, 29.68], [2.02, 0.14, 29.81], [0.0, 1.73, 30.95], [0.02, 6.91, 31.31], [2.04, 3.58, 32.02], [2.05, 8.73, 32.26], [4.01, 0.57, 33.46], [0.05, 5.49, 33.62], [2.06, 6.93, 34.78], [2.01, 15.15, 6.5], [4.02, 16.53, 7.7], [4.01, 11.85, 7.92], [2.0, 13.51, 9.04], [2.0, 18.8, 9.35], [4.02, 15.39, 10.07], [4.01, 10.63, 10.38], [2.0, 12.29, 11.5], [2.01, 17.58, 11.67], [0.0, 18.98, 12.88], [4.02, 14.64, 13.87], [2.01, 16.04, 15.08], [2.01, 11.32, 15.26], [4.02, 12.97, 16.37], [4.02, 18.2, 16.64], [2.01, 14.82, 17.42], [2.01, 10.03, 17.69], [4.02, 11.68, 18.8], [4.02, 16.98, 18.98], [2.01, 18.39, 20.18], [2.01, 14.05, 21.18], [0.0, 15.45, 22.38], [4.02, 10.73, 22.56], [2.01, 12.38, 23.67], [2.01, 17.61, 23.94], [4.02, 14.23, 24.73], [0.0, 19.46, 25.0], [2.01, 11.09, 26.1], [2.01, 16.39, 26.28], [0.0, 17.8, 27.49], [4.02, 13.45, 28.48], [2.01, 14.84, 29.71], [2.02, 10.1, 29.89], [4.01, 11.83, 30.99], [4.01, 17.07, 31.34], [2.01, 13.64, 32.05], [2.0, 18.97, 32.35], [0.02, 10.47, 33.37], [4.0, 16.06, 33.76], [1.98, 17.52, 34.82], [1.98, 19.69, 64.71], [3.99, 1.07, 65.18], [1.3, 6.7, 65.07], [1.91, 14.7, 64.31], [1.91, 17.09, 63.91], [3.31, 5.76, 64.02], [3.81, 9.22, 63.48], [2.12, 3.6, 63.24], [3.91, 11.97, 62.76], [3.98, 1.89, 62.68], [3.92, 14.49, 62.61], [3.92, 17.09, 62.32], [1.96, 0.29, 62.08], [3.76, 6.26, 61.55], [1.86, 9.18, 61.17], [1.89, 11.77, 61.04], [1.74, 4.8, 60.91], [1.9, 14.34, 60.69], [0.08, 2.81, 60.26], [1.9, 17.41, 60.0], [1.88, 1.08, 59.57], [3.89, 9.1, 59.51], [3.89, 11.58, 59.27], [3.89, 19.44, 59.04], [1.88, 5.26, 58.36], [3.9, 6.79, 58.06], [1.88, 14.34, 58.12], [3.89, 15.87, 57.81], [1.88, 1.7, 57.15], [1.88, 9.55, 56.9], [1.88, 12.03, 56.68], [3.89, 0.02, 56.61], [3.89, 3.62, 56.12], [1.88, 18.36, 55.87], [3.89, 6.85, 55.47], [3.89, 16.47, 55.31], [3.89, 9.4, 55.16], [3.89, 11.93, 55.02], [1.88, 14.99, 54.61], [3.89, 0.92, 54.21], [1.88, 3.98, 53.8], [1.88, 6.52, 53.65], [1.88, 19.49, 53.51], [1.88, 9.07, 53.35], [3.9, 17.61, 52.95], [1.88, 12.29, 52.69], [1.88, 15.9, 52.22], [3.89, 3.88, 52.15], [3.89, 6.36, 51.92], [3.89, 14.22, 51.68], [1.88, 0.04, 51.0], [3.9, 1.57, 50.7], [1.88, 9.12, 50.76], [3.89, 10.65, 50.46], [1.88, 16.52, 49.79], [1.88, 4.33, 49.54], [1.88, 6.81, 49.32], [3.89, 14.84, 49.25], [3.89, 18.44, 48.76], [1.88, 13.14, 48.51], [3.89, 1.63, 48.11], [3.89, 11.25, 47.95], [3.89, 4.18, 47.8], [3.89, 6.71, 47.66], [1.88, 9.77, 47.25], [3.89, 15.75, 46.86], [1.88, 18.81, 46.44], [1.88, 1.3, 46.3], [1.88, 14.27, 46.15], [1.88, 3.85, 45.99], [3.9, 12.39, 45.6], [1.88, 7.07, 45.34], [1.88, 10.68, 44.86], [3.89, 18.7, 44.79], [3.89, 1.14, 44.56], [3.89, 9.0, 44.32], [1.88, 14.86, 43.65], [3.9, 16.39, 43.34], [1.88, 3.9, 43.4], [3.89, 5.43, 43.1], [1.88, 11.3, 42.43], [1.88, 19.15, 42.18], [1.88, 1.59, 41.96], [3.89, 9.62, 41.89], [3.9, 13.25, 41.51], [1.72, 7.86, 41.24], [3.89, 16.4, 40.79], [3.99, 5.91, 40.52], [3.89, 18.99, 40.4], [3.91, 1.52, 40.29], [1.97, 4.48, 39.81], [3.87, 10.5, 39.52], [1.87, 13.58, 39.2], [1.89, 16.2, 38.95], [1.88, 8.97, 38.92], [1.87, 18.72, 38.69], [3.7, 7.17, 38.24], [2.06, 1.54, 37.79], [2.24, 5.18, 37.33], [3.88, 13.52, 37.63], [3.9, 15.95, 37.26], [0.21, 3.94, 36.43], [1.78, 9.72, 36.47], [3.79, 11.19, 36.21]], "relaxed_positions_A": [[2.01, 5.13, 6.5], [4.02, 6.5, 7.7], [4.01, 1.83, 7.92], [2.0, 3.48, 9.04], [2.0, 8.78, 9.35], [4.02, 5.36, 10.07], [4.01, 0.61, 10.38], [2.0, 2.27, 11.5], [2.01, 7.55, 11.67], [0.0, 8.96, 12.88], [4.02, 4.61, 13.87], [2.01, 6.02, 15.08], [2.01, 1.3, 15.26], [4.02, 2.95, 16.37], [4.02, 8.18, 16.64], [2.01, 4.8, 17.42], [2.01, 0.01, 17.69], [4.02, 1.66, 18.8], [4.02, 6.96, 18.98], [2.01, 8.37, 20.18], [2.01, 4.02, 21.18], [0.0, 5.43, 22.38], [4.02, 0.71, 22.56], [2.01, 2.36, 23.67], [2.01, 7.59, 23.94], [4.02, 4.21, 24.73], [0.0, 9.44, 25.0], [2.01, 1.07, 26.1], [2.01, 6.37, 26.28], [0.0, 7.78, 27.49], [4.02, 3.43, 28.48], [2.01, 4.8, 29.7], [2.01, 0.14, 29.79], [0.0, 1.72, 30.92], [0.01, 6.93, 31.28], [2.02, 3.54, 32.02], [2.06, 8.73, 32.24], [4.01, 0.51, 33.43], [0.06, 5.51, 33.57], [2.06, 6.95, 34.74], [2.01, 15.15, 6.5], [4.02, 16.53, 7.7], [4.01, 11.85, 7.92], [2.0, 13.51, 9.04], [2.0, 18.8, 9.35], [4.02, 15.39, 10.07], [4.01, 10.63, 10.38], [2.0, 12.29, 11.5], [2.01, 17.58, 11.67], [0.0, 18.98, 12.88], [4.02, 14.64, 13.87], [2.01, 16.04, 15.08], [2.01, 11.32, 15.26], [4.02, 12.97, 16.37], [4.02, 18.2, 16.64], [2.01, 14.82, 17.42], [2.01, 10.03, 17.69], [4.02, 11.68, 18.8], [4.02, 16.98, 18.98], [2.01, 18.39, 20.18], [2.01, 14.05, 21.18], [0.0, 15.45, 22.38], [4.02, 10.73, 22.56], [2.01, 12.38, 23.67], [2.01, 17.61, 23.94], [4.02, 14.23, 24.73], [0.0, 19.46, 25.0], [2.01, 11.09, 26.1], [2.01, 16.39, 26.28], [0.0, 17.8, 27.49], [4.02, 13.45, 28.48], [2.01, 14.87, 29.71], [2.01, 10.11, 29.86], [4.0, 11.84, 30.93], [4.01, 17.05, 31.31], [2.01, 13.61, 32.02], [2.0, 18.92, 32.33], [0.01, 10.49, 33.34], [4.0, 16.04, 33.73], [1.98, 17.51, 34.79], [1.99, 19.72, 64.72], [4.0, 1.1, 65.19], [1.31, 6.73, 65.08], [1.91, 14.73, 64.32], [1.92, 17.12, 63.92], [3.32, 5.79, 64.03], [3.82, 9.25, 63.49], [2.13, 3.64, 63.25], [3.92, 12.0, 62.77], [3.99, 1.93, 62.69], [3.93, 14.52, 62.63], [3.93, 17.13, 62.33], [1.97, 0.32, 62.09], [3.77, 6.29, 61.56], [1.86, 9.21, 61.19], [1.9, 11.81, 61.05], [1.75, 4.83, 60.92], [1.91, 14.37, 60.7], [0.08, 2.85, 60.27], [1.91, 17.45, 60.01], [1.89, 1.11, 59.59], [3.9, 9.13, 59.52], [3.9, 11.61, 59.28], [3.9, 19.48, 59.05], [1.89, 5.29, 58.37], [3.91, 6.82, 58.07], [1.89, 14.38, 58.13], [3.9, 15.91, 57.83], [1.89, 1.73, 57.16], [1.89, 9.58, 56.91], [1.89, 12.06, 56.69], [3.9, 0.05, 56.62], [3.9, 3.65, 56.13], [1.89, 18.39, 55.88], [3.9, 6.88, 55.48], [3.9, 16.51, 55.32], [3.9, 9.44, 55.17], [3.9, 11.97, 55.03], [1.89, 15.03, 54.62], [3.9, 0.96, 54.22], [1.89, 4.02, 53.81], [1.89, 6.55, 53.67], [1.89, 19.52, 53.52], [1.89, 9.1, 53.36], [3.91, 17.64, 52.97], [1.89, 12.33, 52.71], [1.89, 15.93, 52.23], [3.9, 3.91, 52.16], [3.9, 6.39, 51.93], [3.9, 14.25, 51.69], [1.89, 0.07, 51.01], [3.91, 1.6, 50.71], [1.89, 9.16, 50.77], [3.9, 10.68, 50.47], [1.89, 16.55, 49.8], [1.89, 4.36, 49.55], [1.89, 6.84, 49.33], [3.9, 14.88, 49.26], [3.9, 18.48, 48.77], [1.89, 13.17, 48.52], [3.9, 1.66, 48.12], [3.9, 11.29, 47.96], [3.9, 4.21, 47.81], [3.9, 6.75, 47.67], [1.89, 9.81, 47.26], [3.9, 15.78, 46.87], [1.89, 18.84, 46.45], [1.89, 1.33, 46.31], [1.89, 14.3, 46.16], [1.89, 3.88, 46.0], [3.91, 12.42, 45.61], [1.89, 7.11, 45.35], [1.89, 10.71, 44.87], [3.9, 18.74, 44.8], [3.9, 1.17, 44.57], [3.9, 9.03, 44.33], [1.89, 14.9, 43.66], [3.91, 16.43, 43.35], [1.89, 3.94, 43.41], [3.9, 5.46, 43.11], [1.89, 11.33, 42.44], [1.89, 19.18, 42.19], [1.89, 1.62, 41.97], [3.9, 9.65, 41.91], [3.9, 13.31, 41.52], [1.71, 7.88, 41.23], [3.9, 16.42, 40.79], [4.0, 5.9, 40.54], [3.9, 19.0, 40.4], [3.92, 1.53, 40.27], [1.97, 4.47, 39.83], [3.88, 10.5, 39.51], [1.88, 13.59, 39.21], [1.89, 16.22, 38.94], [1.89, 8.97, 38.91], [1.89, 18.74, 38.68], [3.68, 7.15, 38.26], [1.88, 1.61, 38.02], [2.3, 5.13, 37.34], [3.89, 13.52, 37.65], [3.91, 15.95, 37.25], [0.28, 3.93, 36.43], [1.8, 9.71, 36.47], [3.81, 11.19, 36.22]], "largest_force_eV_per_A": 0.077}, "notes_on_the_results": {"warnings": ["In₆S₇'s bare levels, and so the dipole, are those of its partly filled plane, and may be far from a real surface's. So may the line-up, where the crystals hardly bond.", "In r²SCAN's narrower gaps the two crystals' bands overlap, so charge that passes between them may make the offsets too small.", "In the joined cell, through much of the slab of In₆S₇, some distances between neighbours have changed by about 0.3 Å beyond any strain, so it may no longer have the structure that is named."]}, "run_times": ["structure search with the learned potential PET-MAD and D3 (184 atoms): 446 s on 16 vCPUs (AMD EPYC).", "r²SCAN+rVV10 potentials and edges of a bulk crystal in our DFT code, 2 runs (10 to 26 atoms): 6 to 20 s each on 16 vCPUs (AMD EPYC).", "HSE06 band edges of a bulk crystal in our DFT code (10 atoms): 19 s on 16 vCPUs (AMD EPYC).", "HSE06 band edges of a bulk crystal in our DFT code (26 atoms): 10 s on 60 vCPUs (AMD EPYC).", "r²SCAN+rVV10 relaxation of a slab in our DFT code, 3 runs (80 to 184 atoms): 145 to 1,665 s each on 16 vCPUs (AMD EPYC).", "r²SCAN+rVV10 single point of a slab in our DFT code (184 atoms): 341 s on 60 vCPUs (Intel Xeon).", "r²SCAN+rVV10 single point of a slab in our DFT code, 2 runs (80 to 104 atoms): 136 to 159 s each on 16 vCPUs (AMD EPYC, Intel Xeon)."]}